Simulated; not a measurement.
{"formula": "BaAg2Si2", "space_group": "P4/nmm", "property": "Bader charges", "method": {"name": "r²SCAN, with Bader's analysis of the density", "program": "our DFT code", "known_error": "In our tests on over 100 crystals, our DFT code's and VASP's mean charges of an element differed by 0.01 e in the median, and by about 0.3 e at most, in perchlorates, where our DFT code's match a calculation with all the electrons."}, "notes": ["Sites are numbered by element in the order of the structure's list, and are given only where an element's atoms differ by 0.05 e or more.", "A Bader charge is not an oxidation state: in a salt it's usually smaller, and in an alloy it also counts how the atoms share the space.", "Our own script averages the atoms' charges, and gives any maximum of the density on a bond between two like atoms of a non-metal or metalloid to those atoms.", "Electrons between the atoms, as in an electride, count as an atom's unless the density has a maximum there."], "caution": "The crystal's structure or ground state is in some doubt; see the notes after the results.", "values": {"mean_charges_e": {"Ba": 1.27, "Ag": -0.43, "Si": -0.2}, "charges_of_unlike_sites_e": {"Ag1": -0.35, "Ag2": -0.52, "Si1": -0.11, "Si2": -0.29}, "mean_basin_volumes_Å3": {"Ba": 25.1, "Ag": 21.5, "Si": 20.9}}, "structure": {"origin_choice": 2, "cell": {"a": 4.512, "c": 10.784}, "sites": [["Ba", "2c", 0.25, 0.25, 0.2509], ["Ag", "2a", 0.75, 0.25, 0], ["Ag", "2c", 0.25, 0.25, 0.6247], ["Si", "2b", 0.75, 0.25, 0.5], ["Si", "2c", 0.25, 0.25, 0.8741]], "relaxed_in": "r²SCAN", "starting_structure": "a guess, made by putting other elements into a structure that a learned potential had relaxed, and scaling its cell"}, "ground_state": {"method": "r²SCAN", "program": "our DFT code", "energy_above_hull_meV_per_atom": 154, "magnetic_order": "none"}, "notes_on_the_results": {"notes": ["The remaining notes are on the crystal's structure and ground state.", "Another structure of this formula, one built by analogy with a form of BaAg₂Ge₂, in space group I4/mmm, lies 112 meV per atom below the crystal."]}, "run_times": {"this_property": ["Our DFT code, r²SCAN single point with Bader charges (10 atoms, 384 k-points): 33 s on 4 vCPUs (Intel Xeon)."]}}